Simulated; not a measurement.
{"formula": "Fr2HF", "space_group": "I4_1/amd", "property": "effective masses", "method": {"name": "r²SCAN+rVV10 without spin–orbit coupling or phonons, as the bare bands' conductivity masses, averaged over each edge's carriers at 300 K", "program": "The DFT code and BoltzTraP2 26.3.1", "known_error": "In our tests against HSE06 with spin–orbit coupling, r²SCAN's mean masses were 8% off for the electrons of 12 semiconductors and 13% off for the holes of nine, which were mostly too light."}, "notes": ["A carrier's mass is the harmonic mean over directions.", "The distance to the next band is the least at one k-point, among the states within 0.1 eV of the edge.", "Spin–orbit coupling on its heavy atoms can change the masses markedly.", "Coordinates of k are in the reciprocal axes of the conventional cell.", "The remaining notes are on the crystal's structure and ground state.", "Nearly all the compounds of Fr from which the hull is built are copies of like elements' compounds, so a missing competing phase is likelier than usual.", "The gap in r²SCAN+rVV10 is typically 20 to 30% too narrow, by our tests."], "values": {"electron_mass_mₑ": 0.64, "electron_masses_by_direction_mₑ": {"in the ab plane": 0.54, "along c": 1.0}, "electron_density_of_states_mass_mₑ": 1.6, "effective_density_of_conduction_states_at_300_K_per_cm3": 5.2e+19, "conduction_bottom_at": "zone-boundary point k = (0.5, 0.5, 0)", "distance_to_the_next_conduction_band_eV": 0.0, "hole_mass_mₑ": 0.84, "hole_masses_by_direction_mₑ": {"in the ab plane": 0.57, "along c": 18}, "hole_density_of_states_mass_mₑ": 3.0, "effective_density_of_valence_states_at_300_K_per_cm3": 1.3e+20, "valence_top_at": "zone-boundary point k = (0.5, 0.5, 0.5)", "distance_to_the_next_valence_band_eV": 0.0}, "structure": {"origin_choice": 2, "cell": {"a": 6.214, "c": 12.467}, "sites": [["Fr", "8e", 0, 0.25, 0.1325], ["H", "4a", 0, 0.75, 0.125], ["F", "4b", 0, 0.25, 0.375]], "relaxed_in": "r²SCAN+rVV10", "starting_structure": "a guess, made by putting other elements into another crystal's structure, with its cell estimated from like compounds, by learned potentials and a fit to DFT's volumes"}, "ground_state": {"method": "r²SCAN+rVV10", "program": "dft", "energy_above_hull_meV_per_atom": 3, "magnetic_order": "none"}, "notes_on_the_results": {"notes": ["Two bands meet at the conduction bottom, to within 5 meV.", "Two bands meet at the valence top, to within 5 meV."]}, "run_times": {"this_property": ["r²SCAN+rVV10 single point with band energies, 2 runs (8 atoms, 36 k-points): 29 s (bands at 2 k-points) and 43 s (bands at 30 k-points) on 4 vCPUs (Intel Xeon).", "r²SCAN+rVV10 single point with band energies, 5 runs (8 atoms, 36 k-points): from 14 s (bands at 144 k-points) to 45 s (bands at 320 k-points) on 16 vCPUs, summing to 2.1 min.", "BoltzTraP2, band interpolation and Boltzmann transport (8 atoms, 4 bands, 384 irreducible k-points): 9 s on 4 vCPUs (AMD EPYC).", "Together these used 40 vCPU-minutes."]}}